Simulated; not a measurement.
{"series": "Ordered monolayers: R–SH → RS* + H*; bare AlN(10-10); 2.59 molecules per nm²", "what_changes": "the tail", "about": "These values are gathered from the members' own records, and the series may have further members that aren't given here. A pair of members is compared in the methods that have both. The methods disagree on it if two put it in opposite orders, each by more than any stated margin, and it's otherwise too close to tell if one is within that margin. Signs are counted likewise. A percentage is null where the mean size is within the margin. Agreement between methods doesn't show that they're right.", "quantities": [{"quantity": "the energy of the equation, per molecule, in eV", "methods_and_checks": ["Plane-wave PAW DFT in VASP 6.6.1, at 0 K with no vibrations. rev-vdW-DF2 relaxed the structures, and r²SCAN+rVV10, optB88-vdW and BEEF-vdW are single points on those. These calculations missed our marks against measured monolayers, as their changes of work function are off by 69 to 87%, mostly too negative, and their energies are unchecked. A second, harder search of 55 random layers found a packing over 0.1 eV lower for 3 of them, by up to 0.3 eV (16%). It moved their changes of work function, which depend strongly on the packing, by about 0.14 eV (12%) on average, and by up to 1.6 eV."], "members": [{"member": "R = ethyl", "rev-vdW-DF2": -3.12, "r²SCAN+rVV10": -3.3, "optB88-vdW": -3.21, "BEEF-vdW": -2.87}, {"member": "R = butyl", "rev-vdW-DF2": -3.29, "r²SCAN+rVV10": -3.46, "optB88-vdW": -3.42, "BEEF-vdW": -3.01}, {"member": "R = 1H,1H,2H,2H-perfluorohexyl", "rev-vdW-DF2": -3.48, "r²SCAN+rVV10": -3.75, "optB88-vdW": -3.77, "BEEF-vdW": -3.21}, {"member": "R = pentafluorophenyl", "rev-vdW-DF2": -3.52, "r²SCAN+rVV10": -3.85, "optB88-vdW": -3.77, "BEEF-vdW": -3.25}, {"member": "R = phenyl", "rev-vdW-DF2": -3.49, "r²SCAN+rVV10": -3.74, "optB88-vdW": -3.64, "BEEF-vdW": -3.0}, {"member": "R = benzyl", "rev-vdW-DF2": -3.53, "r²SCAN+rVV10": -3.76, "optB88-vdW": -3.7, "BEEF-vdW": -3.07}, {"member": "R = octyl", "rev-vdW-DF2": -3.59, "r²SCAN+rVV10": -3.76, "optB88-vdW": -3.87, "BEEF-vdW": -3.27}, {"member": "R = 1H,1H,2H,2H-perfluorodecyl", "note": "Another packing fell 1.28 eV a molecule lower in rev-vdW-DF2, as its C–F and C–H bond parted, so this layer may not last.", "rev-vdW-DF2": -3.64, "r²SCAN+rVV10": -3.98, "optB88-vdW": -4.15, "BEEF-vdW": -3.49}, {"member": "R = 11-aminoundecyl", "rev-vdW-DF2": -3.92, "r²SCAN+rVV10": -4.09, "optB88-vdW": -4.33, "BEEF-vdW": -3.53}, {"member": "R = 11-hydroxyundecyl", "rev-vdW-DF2": -3.92, "r²SCAN+rVV10": -4.09, "optB88-vdW": -4.32, "BEEF-vdW": -3.56}, {"member": "R = undec-10-enyl", "rev-vdW-DF2": -3.81, "r²SCAN+rVV10": -3.98, "optB88-vdW": -4.17, "BEEF-vdW": -3.47}, {"member": "R = undecyl", "rev-vdW-DF2": -3.85, "r²SCAN+rVV10": -4.02, "optB88-vdW": -4.23, "BEEF-vdW": -3.39}, {"member": "R = 12,12,12-trifluorododecyl", "rev-vdW-DF2": -3.95, "r²SCAN+rVV10": -4.12, "optB88-vdW": -4.38, "BEEF-vdW": -3.63}, {"member": "R = biphenyl-4-yl", "rev-vdW-DF2": -3.7, "r²SCAN+rVV10": -3.94, "optB88-vdW": -3.98, "BEEF-vdW": -3.2}, {"member": "R = dodecyl", "rev-vdW-DF2": -3.94, "r²SCAN+rVV10": -4.1, "optB88-vdW": -4.35, "BEEF-vdW": -3.56}, {"member": "R = octadecyl", "rev-vdW-DF2": -4.45, "r²SCAN+rVV10": -4.62, "optB88-vdW": -5.08, "BEEF-vdW": -3.99}], "agreement": {"margin": 0.1, "all methods": {"on_each_member's_sign": {"agree": 16, "disagree": 0}, "on_each_pair's_order": {"agree": 82, "disagree": 0, "too_close_to_tell": 38}}, "r²SCAN+rVV10 against rev-vdW-DF2": {"on_each_member's_sign": {"agree": 16, "disagree": 0}, "on_each_pair's_order": {"agree": 92, "disagree": 0, "too_close_to_tell": 28}, "mean_difference": -0.21, "mean_absolute_difference_as_percent_of_the_mean_size": 5.7, "mean_absolute_difference_in_changes_between_members_as_percent_of_their_mean_size": 17.4}, "optB88-vdW against rev-vdW-DF2": {"on_each_member's_sign": {"agree": 16, "disagree": 0}, "on_each_pair's_order": {"agree": 95, "disagree": 0, "too_close_to_tell": 25}, "mean_difference": -0.323, "mean_absolute_difference_as_percent_of_the_mean_size": 8.7, "mean_absolute_difference_in_changes_between_members_as_percent_of_their_mean_size": 47.8}, "BEEF-vdW against rev-vdW-DF2": {"on_each_member's_sign": {"agree": 16, "disagree": 0}, "on_each_pair's_order": {"agree": 84, "disagree": 0, "too_close_to_tell": 36}, "mean_difference": 0.356, "mean_absolute_difference_as_percent_of_the_mean_size": 9.6, "mean_absolute_difference_in_changes_between_members_as_percent_of_their_mean_size": 32.8}}}, {"quantity": "the change of work function, in eV", "methods_and_checks": ["Plane-wave PAW DFT in VASP 6.6.1, at 0 K with no vibrations. rev-vdW-DF2 relaxed the structures, and r²SCAN+rVV10, optB88-vdW and BEEF-vdW are single points on those. These calculations missed our marks against measured monolayers, as their changes of work function are off by 69 to 87%, mostly too negative, and their energies are unchecked. A second, harder search of 55 random layers found a packing over 0.1 eV lower for 3 of them, by up to 0.3 eV (16%). It moved their changes of work function, which depend strongly on the packing, by about 0.14 eV (12%) on average, and by up to 1.6 eV."], "members": [{"member": "R = ethyl", "rev-vdW-DF2": -0.79, "r²SCAN+rVV10": -0.77, "optB88-vdW": -0.79, "BEEF-vdW": -0.7}, {"member": "R = butyl", "rev-vdW-DF2": -0.84, "r²SCAN+rVV10": -0.81, "optB88-vdW": -0.83, "BEEF-vdW": -0.75}, {"member": "R = 1H,1H,2H,2H-perfluorohexyl", "rev-vdW-DF2": 0.11, "r²SCAN+rVV10": 0.15, "optB88-vdW": 0.12, "BEEF-vdW": 0.21}, {"member": "R = pentafluorophenyl", "rev-vdW-DF2": 0.45, "r²SCAN+rVV10": 0.48, "optB88-vdW": 0.47, "BEEF-vdW": 0.55}, {"member": "R = phenyl", "rev-vdW-DF2": -0.64, "r²SCAN+rVV10": -0.61, "optB88-vdW": -0.64, "BEEF-vdW": -0.57}, {"member": "R = benzyl", "rev-vdW-DF2": -0.91, "r²SCAN+rVV10": -0.89, "optB88-vdW": -0.9, "BEEF-vdW": -0.82}, {"member": "R = octyl", "rev-vdW-DF2": -0.72, "r²SCAN+rVV10": -0.7, "optB88-vdW": -0.72, "BEEF-vdW": -0.64}, {"member": "R = 1H,1H,2H,2H-perfluorodecyl", "note": "Another packing fell 1.28 eV a molecule lower in rev-vdW-DF2, as its C–F and C–H bond parted, so this layer may not last.", "rev-vdW-DF2": -0.05, "r²SCAN+rVV10": 0.0, "optB88-vdW": -0.04, "BEEF-vdW": 0.04}, {"member": "R = 11-aminoundecyl", "rev-vdW-DF2": -1.44, "r²SCAN+rVV10": -1.42, "optB88-vdW": -1.43, "BEEF-vdW": -1.34}, {"member": "R = 11-hydroxyundecyl", "rev-vdW-DF2": -0.97, "r²SCAN+rVV10": -0.95, "optB88-vdW": -0.97, "BEEF-vdW": -0.89}, {"member": "R = undec-10-enyl", "rev-vdW-DF2": -0.57, "r²SCAN+rVV10": -0.54, "optB88-vdW": -0.57, "BEEF-vdW": -0.49}, {"member": "R = undecyl", "rev-vdW-DF2": -0.84, "r²SCAN+rVV10": -0.81, "optB88-vdW": -0.83, "BEEF-vdW": -0.76}, {"member": "R = 12,12,12-trifluorododecyl", "rev-vdW-DF2": -0.05, "r²SCAN+rVV10": -0.01, "optB88-vdW": -0.04, "BEEF-vdW": 0.03}, {"member": "R = biphenyl-4-yl", "rev-vdW-DF2": -0.5, "r²SCAN+rVV10": -0.47, "optB88-vdW": -0.5, "BEEF-vdW": -0.41}, {"member": "R = dodecyl", "rev-vdW-DF2": -0.69, "r²SCAN+rVV10": -0.66, "optB88-vdW": -0.69, "BEEF-vdW": -0.61}, {"member": "R = octadecyl", "rev-vdW-DF2": -0.7, "r²SCAN+rVV10": -0.67, "optB88-vdW": -0.69, "BEEF-vdW": -0.61}], "agreement": {"margin": 0.3, "all methods": {"on_each_member's_sign": {"agree": 13, "disagree": 0, "too_close_to_tell": 3}, "on_each_pair's_order": {"agree": 69, "disagree": 0, "too_close_to_tell": 51}}, "r²SCAN+rVV10 against rev-vdW-DF2": {"on_each_member's_sign": {"agree": 13, "disagree": 0, "too_close_to_tell": 3}, "on_each_pair's_order": {"agree": 69, "disagree": 0, "too_close_to_tell": 51}, "mean_difference": 0.0294, "mean_absolute_difference_as_percent_of_the_mean_size": 4.6, "mean_absolute_difference_in_changes_between_members_as_percent_of_their_mean_size": 1.7}, "optB88-vdW against rev-vdW-DF2": {"on_each_member's_sign": {"agree": 13, "disagree": 0, "too_close_to_tell": 3}, "on_each_pair's_order": {"agree": 69, "disagree": 0, "too_close_to_tell": 51}, "mean_difference": 0.00625, "mean_absolute_difference_as_percent_of_the_mean_size": 1.0, "mean_absolute_difference_in_changes_between_members_as_percent_of_their_mean_size": 1.2}, "BEEF-vdW against rev-vdW-DF2": {"on_each_member's_sign": {"agree": 13, "disagree": 0, "too_close_to_tell": 3}, "on_each_pair's_order": {"agree": 69, "disagree": 0, "too_close_to_tell": 51}, "mean_difference": 0.0869, "mean_absolute_difference_as_percent_of_the_mean_size": 13.5, "mean_absolute_difference_in_changes_between_members_as_percent_of_their_mean_size": 1.9}}}]}